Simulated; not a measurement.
{"formula": "VSe3", "space_group": "P2_1/m", "property": "phonon spectrum", "method": {"name": "harmonic phonons by finite displacements in r²SCAN+rVV10", "program": "The DFT code for the forces and phonopy 4.13 for the interpolation, with our own scripts for the force constants and sums", "known_error": "In our tests on crystals that r²SCAN makes magnetic metals, the highest optical frequency at Γ, without any longitudinal shift, was typically 4% from the measured one and at worst 19% (12 crystals), but it gave a stable ferromagnet (hcp Co) a large imaginary mode in two programs."}, "notes": ["The force constants are from frozen waves at 12 distinct wavevectors, on a superlattice that is at least 13 Å across.", "The k-mesh stands for a supercell 40 Å across, and not the 48 or more that we aim at in a metal, to keep within our limits on one calculation's memory and time. The softest waves were calculated again with more k-points.", "Its magnetic state has less symmetry than its space group, as has any distortion that comes with it, which can split modes, and where it makes two kinds of one named point, the softer is listed.", "The electrons are smeared by 0.15 eV, which weakens any anomaly that comes from the Fermi surface.", "The sums over the modes are given whether or not the crystal survives to each temperature, and leave out anharmonicity, thermal expansion, the electrons' part and the spins' part.", "The k-points can move a metal's low modes far: in our tests a denser mesh raised one by half in one metal, and made a large imaginary one real in another.", "The spectrum is that of this magnetic state, and weak moments that the real metal lacks could hide an instability.", "An instability that the Fermi surface causes between the calculated wavevectors could be missed, as could a weak one to a uniform strain.", "The Debye temperature is that of a Debye spectrum with the same mean frequency, and can lie far from the usual one, which rests on the sound waves.", "The dispersion's lines are in the reciprocal axes of the conventional cell, and run from Γ up to the wave that doubles the primitive cell. A point with * is interpolated, which is least sure for the lowest branches, and can make a real mode imaginary. The moments make some equivalent directions unlike. Each line is only one of those, and its indices don't say which.", "Wavevectors q are in the reciprocal axes of the conventional cell.", "The remaining notes are on the crystal's structure and ground state.", "A non-collinear magnetic order, of which none was calculated, may be lower.", "Without a U, r²SCAN+rVV10 can turn an insulating sulfide or selenide with moments into a metal, as r²SCAN did GaV₄S₈ in our tests, though most such metals had no gap in HSE06 either.", "r²SCAN+rVV10 can give a metal moments that are too large, or that the real one lacks, and can choose the wrong order."], "caution": "Some of these results are doubtful; see the notes after them.", "values": {"has_imaginary_modes": false, "highest_frequency_cm-1": 342, "optical_frequencies_at_gamma_cm-1": [35, 41, 45, 50, 64, 65, 74, 76, 79, 82, 87, 95, 98, 99, 101, 106, 110, 133, 134, 138, 140, 142, 153, 153, 165, 166, 177, 179, 192, 222, 222, 225, 246, 250, 254, 271, 277, 280, 281, 283, 285, 313, 318, 338, 342], "frequencies_at_zone_boundary_cm-1": {"q = (0, 0, 1/2)": [14, 18, 25, 34, 40, 51, 58, 61, 62, 71, 73, 76, 80, 87, 91, 98, 100, 100, 108, 111, 133, 134, 137, 140, 143, 153, 156, 160, 169, 176, 180, 191, 219, 224, 233, 238, 248, 256, 271, 278, 279, 280, 283, 286, 314, 317, 340, 340], "q = (1/2, 0, 1/2)": [25, 26, 29, 37, 41, 44, 57, 65, 67, 72, 74, 74, 77, 84, 92, 98, 99, 100, 107, 107, 134, 134, 138, 139, 140, 153, 153, 165, 165, 179, 180, 192, 221, 222, 225, 246, 249, 255, 271, 278, 279, 280, 282, 286, 314, 317, 340, 341], "q = (1/2, 0, 0)": [26, 28, 29, 35, 35, 48, 59, 63, 64, 68, 72, 76, 80, 85, 91, 98, 99, 100, 107, 109, 134, 134, 137, 140, 140, 153, 157, 159, 168, 177, 182, 191, 217, 225, 234, 238, 249, 256, 272, 277, 280, 280, 283, 285, 313, 318, 339, 342], "q = (0, 1/2, 1/2)": [48, 50, 68, 68, 93, 94, 101, 102, 112, 112, 116, 116, 126, 128, 129, 129, 132, 132, 137, 137, 141, 141, 156, 157, 159, 160, 166, 167, 177, 178, 184, 185, 221, 222, 247, 247, 257, 258, 267, 267, 269, 271, 282, 283, 307, 307, 329, 329], "q = (1/2, 1/2, 0)": [49, 50, 67, 68, 96, 96, 100, 100, 110, 113, 120, 120, 125, 125, 128, 128, 129, 130, 134, 135, 141, 141, 157, 157, 160, 161, 167, 167, 178, 178, 185, 185, 220, 223, 247, 247, 258, 258, 267, 267, 269, 271, 282, 283, 308, 308, 329, 329], "q = (0, 1/2, 0)": [49, 50, 66, 67, 93, 94, 101, 102, 112, 112, 117, 119, 125, 125, 130, 131, 131, 131, 137, 137, 140, 141, 157, 157, 159, 160, 166, 167, 177, 178, 184, 184, 221, 222, 248, 248, 258, 258, 267, 267, 270, 271, 282, 283, 308, 308, 329, 329], "q = (1/2, 1/2, 1/2)": [50, 51, 67, 67, 95, 96, 101, 101, 112, 112, 122, 123, 123, 123, 127, 127, 130, 131, 133, 134, 141, 142, 158, 158, 159, 160, 167, 168, 177, 178, 184, 185, 221, 221, 248, 248, 257, 258, 267, 267, 270, 271, 282, 283, 308, 308, 329, 329]}, "dispersion_cm-1": {"(ζ, 0, 0)": {"ζ = 0": [0, 0, 0, 35, 41, 45, 50, 64, 65, 74, 76, 79, 82, 87, 95, 98, 99, 101, 106, 110, 133, 134, 138, 140, 142, 153, 153, 165, 166, 177, 179, 192, 222, 222, 225, 246, 250, 254, 271, 277, 280, 281, 283, 285, 313, 318, 338, 342], "ζ = 1/4*": [15, 16, 22, 37, 39, 47, 51, 63, 66, 72, 74, 77, 81, 86, 94, 98, 99, 100, 107, 109, 133, 134, 138, 140, 141, 153, 154, 162, 168, 177, 181, 191, 219, 224, 228, 243, 249, 255, 271, 277, 280, 281, 283, 285, 313, 318, 339, 342], "ζ = 1/2": [26, 28, 29, 35, 35, 48, 59, 63, 64, 68, 72, 76, 80, 85, 91, 98, 99, 100, 107, 109, 134, 134, 137, 140, 140, 153, 157, 159, 168, 177, 182, 191, 217, 225, 234, 238, 249, 256, 272, 277, 280, 280, 283, 285, 313, 318, 339, 342]}, "(0, ζ, 0)": {"ζ = 0": [0, 0, 0, 35, 41, 45, 50, 64, 65, 74, 76, 79, 82, 87, 95, 98, 99, 101, 106, 110, 133, 134, 138, 140, 142, 153, 153, 165, 166, 177, 179, 192, 222, 222, 225, 246, 250, 254, 271, 277, 280, 281, 283, 285, 313, 318, 338, 342], "ζ = 1/4*": [47, 54, 59, 68, 68, 69, 73, 83, 85, 87, 96, 99, 101, 102, 110, 110, 124, 126, 133, 134, 138, 139, 149, 153, 154, 157, 165, 165, 171, 172, 177, 184, 212, 214, 248, 250, 257, 262, 274, 276, 278, 280, 285, 293, 300, 304, 330, 332], "ζ = 1/2": [49, 50, 66, 67, 93, 94, 101, 102, 112, 112, 117, 119, 125, 125, 130, 131, 131, 131, 137, 137, 140, 141, 157, 157, 159, 160, 166, 167, 177, 178, 184, 184, 221, 222, 248, 248, 258, 258, 267, 267, 270, 271, 282, 283, 308, 308, 329, 329]}, "(0, 0, ζ)": {"ζ = 0": [0, 0, 0, 35, 41, 45, 50, 64, 65, 74, 76, 79, 82, 87, 95, 98, 99, 101, 106, 110, 133, 134, 138, 140, 142, 153, 153, 165, 166, 177, 179, 192, 222, 222, 225, 246, 250, 254, 271, 277, 280, 281, 283, 285, 313, 318, 338, 342], "ζ = 1/4*": [9, 12, 25, 30, 37, 48, 54, 63, 64, 73, 76, 76, 81, 87, 93, 98, 99, 100, 107, 111, 133, 134, 138, 140, 142, 153, 154, 162, 168, 177, 179, 192, 220, 223, 228, 243, 249, 255, 271, 278, 279, 280, 283, 286, 314, 317, 339, 341], "ζ = 1/2": [14, 18, 25, 34, 40, 51, 58, 61, 62, 71, 73, 76, 80, 87, 91, 98, 100, 100, 108, 111, 133, 134, 137, 140, 143, 153, 156, 160, 169, 176, 180, 191, 219, 224, 233, 238, 248, 256, 271, 278, 279, 280, 283, 286, 314, 317, 340, 340]}}, "density_of_states": {"bin_width_cm-1": 20, "percent_of_modes": [0, 2, 5, 8, 10, 8, 11, 9, 10, 3, 3, 2, 6, 10, 5, 4, 4, 0]}, "mean_frequency_cm-1": 169, "mean_frequency_by_element_cm-1": {"V": 233, "Se": 147}, "debye_temperature_of_the_mean_frequency_K": 324, "widest_gap_cm-1": 20, "branch_groups": [{"branches": 32, "range_cm-1": [0, 192], "kinetic_energy_percent": {"Se": 92}}, {"branches": 14, "range_cm-1": [212, 318], "kinetic_energy_percent": {"V": 65, "Se": 35}}, {"branches": 2, "range_cm-1": [328, 342], "kinetic_energy_percent": {"Se": 83, "V": 17}}], "zero_point_energy_meV_per_atom": 31.4, "vibrational_free_energy_meV_per_atom": {"50 K": 31, "100 K": 26, "200 K": 6, "298 K": -25, "600 K": -162, "1000 K": -404}, "vibrational_entropy_J_per_K_mol_atoms": {"50 K": 4.3, "100 K": 12.4, "200 K": 25.6, "298 K": 34.6, "600 K": 51.4, "1000 K": 64.1}, "isochoric_heat_capacity_J_per_K_mol_atoms": {"50 K": 7.8, "100 K": 15.7, "200 K": 21.7, "298 K": 23.3, "600 K": 24.5, "1000 K": 24.8}, "isochoric_specific_heat_at_298_K_J_per_g_K": 0.324, "mean_on_site_force_constant_N_per_m": {"V": 179, "Se": 129}, "rms_displacement_along_one_axis_at_298_K_Å": {"V": 0.096, "Se": 0.111}, "rms_displacement_along_one_axis_at_0_K_Å": {"V": 0.043, "Se": 0.045}, "rms_displacement_by_axis_at_298_K_Å": {"V": {"a": 0.097, "b": 0.092, "c": 0.101}, "Se": {"a": 0.116, "b": 0.102, "c": 0.116}}}, "structure": {"cell": {"a": 10.049, "b": 3.452, "c": 10.523, "beta": 107.21}, "sites": [["V", "2e", 0.0192, 0.25, 0.3222], ["V", "2e", 0.3596, 0.25, 0.7689], ["Se", "2e", 0.1209, 0.25, 0.5908], ["Se", "2e", 0.4434, 0.25, 0.1359], ["Se", "2e", 0.5494, 0.25, 0.3656], ["Se", "2e", 0.7718, 0.25, 0.1417], ["Se", "2e", 0.7829, 0.25, 0.6432], ["Se", "2e", 0.9445, 0.25, 0.8483]], "relaxed_in": "r²SCAN+rVV10", "starting_structure": "a guess, made by putting other elements into another crystal's structure, and relaxing or resizing it with learned potentials"}, "ground_state": {"method": "r²SCAN+rVV10", "program": "dft", "energy_above_hull_meV_per_atom": 48, "magnetic_order": "antiferromagnetic"}, "notes_on_the_results": {"notes": ["The zone's boundary is listed only where a wave doubles the cell. The softest mode there has 82% of its kinetic energy on Se and 18% on V, and moves the atoms mostly along a.", "It's calculated as a metal, without LO–TO splitting, so if the real crystal has a gap, the top of each band of modes may be too low.", "The forces are those of its calculated antiferromagnetic order at 0 K.", "The remaining notes are on the crystal's structure and ground state.", "In its magnetic order, a distortion shifts atoms by up to 0.01 Å, which is averaged out in the structure that is given."]}, "run_times": {"this_property": ["r²SCAN+rVV10 single point, 271 runs (spin-polarised): from 93 s (32 atoms, 96 k-points) to 24 min (64 atoms, 64 k-points) on 16 vCPUs (Intel Xeon), summing to 31 h.", "r²SCAN+rVV10 single point, 115 runs (64 atoms, 48 k-points, spin-polarised): 2.2 to 14 min each on 32 vCPUs (Intel Xeon), summing to 11 h.", "phonopy, phonon spectrum and thermal properties from given force constants (16 atoms): 3 s on 4 vCPUs (AMD EPYC).", "phonopy, phonon density of states from given force constants (16 atoms): 2 s on 4 vCPUs (AMD EPYC).", "phonopy, phonon dispersion from given force constants (16 atoms): 2 s on 4 vCPUs (AMD EPYC).", "Together these used 846 vCPU-hours."]}}